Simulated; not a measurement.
{"material": "Fddd Sc₂S₃(001) on P-31m SrSb₂O₆(10-12)", "family": "junctions of semiconductors and insulators", "design": {"substrate": "SrSb2O6", "film": "Sc2S3", "fit": 1}, "method": "One abrupt interface between two stoichiometric slabs in vacuum, at 0 K, with the film strained to the substrate. Indices are on the axes of each space group's standard setting. Each crystal was relaxed beforehand in r²SCAN+rVV10 in VASP. The learned potential PET-MAD ranked its faces and endings, and with D3 chose the arrangement, and but for magnetic metals and some other magnets set the film's thinning and inner displacements and each slab's far face, which DFT holds as they are. r²SCAN+rVV10 in our DFT code (PAW, 480 eV, dipole correction) relaxed up to 6 Å on each side of the interface, and the same atoms of each slab alone, for up to three pairs of endings. The values are those of the pair with the highest work of separation less the cost of its two cuts, which is the potential's less what the bare slabs gain in DFT. Band edges are those of the unstrained bulk crystals in HSE06, plus any spin–orbit shift from r²SCAN in VASP, lined up by the atoms' potentials in each slab's middle, and followed to the interface along any field there.", "check_against_measurements": {"summary": "The valence offsets were compared with published measurements on 103 pairs, whatever face was measured, and the conduction offsets on 40, many of them derived from measured gaps. They were 0.91 and 0.93 eV off (root mean square). Half of the valence offsets were within 0.38 eV, but 19 missed by over 1 eV, and the worst by 3.9 eV. Sorted afterwards, those with a face that is said to be made neutral by a partly filled plane, or with a warning of a field, did no better than predicting no change, and those with a gap of over 6 eV were about 1.2 eV off. The work and the dipole are unchecked. About a fifth of the library was added after this comparison: most of its magnets, ordered alloys and semimetals, every crystal of over 24 atoms, and those with Pr, Nd or a noble gas.", "properties": {"valence offset": {"bar": "missed, with a mean error in a change of 0.92 eV, against a bar of 0.35 and 1.76 for predicting no change", "least_change_taken_as_resolved": "0.95 eV"}, "conduction offset": {"bar": "missed, with a mean error in a change of 0.70 eV, against a bar of 0.35 and 1.42 for predicting no change", "least_change_taken_as_resolved": "0.95 eV"}}}, "warnings": ["Nothing tests whether the two crystals would react, or whether this interface could be grown. Other faces, endings or oxygen contents can give very different values."], "caution": "Some of these results are doubtful; see the notes after them.", "substrate": {"formula": "SrSb2O6", "space_group": "P-31m", "lattice_lengths_A": [5.286, 5.286, 5.347], "face": "(10-12)", "cells_in_the_ending": 1, "outer_planes_before_relaxing": "SbO, O at 0.5 Å, SrO₂ at 1.0 Å, SbO at 1.6 Å", "hse06_gap_eV": 4.86, "r2scan_rvv10_gap_without_spin_orbit_coupling_eV": 3.7, "spin_orbit_coupling_included": true, "bare_ionisation_energy_eV": 8.8, "bare_electron_affinity_eV": 3.95}, "film": {"formula": "Sc2S3", "space_group": "Fddd", "lattice_lengths_A": [7.385, 10.382, 22.053], "face": "(001)", "cells_in_the_ending": 1, "outer_planes_before_relaxing": "ScS₂, Sc₂S₂ at 1.8 Å", "note": "The lattice lengths are the unstrained crystal's, and the bare levels the strained film's.", "hse06_gap_eV": 1.93, "r2scan_rvv10_gap_without_spin_orbit_coupling_eV": 1.31, "spin_orbit_coupling_included": false, "bare_ionisation_energy_eV": 5.98, "bare_electron_affinity_eV": 4.04}, "fit": "3 cells of Sc₂S₃(001) on 2 of SrSb₂O₆(10-12), with [010] along [1-210], in 112.1 Å² and 264 atoms; the film is strained by +1.8% and −4.3% in the plane and +1.2% along its normal", "values": {"valence_offset_eV": 2.75, "conduction_offset_eV": -0.17, "work_of_separation_J_per_m2": 0.87, "shortest_distance_across_A": 1.89, "interface_dipole_eV": -0.07, "alignment": "straddling (type I), with the lower conduction edge in Sc₂S₃ and the higher valence edge in Sc₂S₃"}, "standard_errors": {}, "definitions": {"valence_offset_eV": "The film's valence edge less the substrate's.", "conduction_offset_eV": "The film's conduction edge less the substrate's.", "work_of_separation_J_per_m2": "The energy to part the interface into two relaxed slabs, with the film still strained.", "shortest_distance_across_A": "The shortest distance between an atom of the substrate and one of the film.", "interface_dipole_eV": "How far joining raises the film's levels against the substrate's, from where a common vacuum level puts them."}, "search": ["the learned potential PET-MAD, with D3's dispersion, relaxed 32 placings, and has a work of separation of 0.96 J/m² for this one", "SrSb₂O₆ ends, before relaxing and in one cell of its face, in SbO, O at 0.5 Å, SrO₂ at 1.0 Å, SbO at 1.6 Å", "Sc₂S₃ ends, before relaxing and in one cell of its face, in ScS₂, Sc₂S₂ at 1.8 Å"], "other_endings": [], "bonding": "shortest distance across 1.89 Å (Sc–O, the film's atom first); contacts within 1.17 times their covalent radii and 0.7 Å of both atoms' shortest: Sc–O 5.4 per nm² at 1.89–2.48 Å, S–Sb 2.7 per nm² at 2.41–2.70 Å, S–Sr 3.6 per nm² at 3.08–3.48 Å", "structure": {"cell_A": [[-10.572, 0.0, 0.0], [-5.286, -10.603, 0.0], [0.0, 0.0, 53.76]], "symbols": "O Sb O O Sr O O Sb O O Sb O O Sr O O Sb O O Sb O O Sr O O Sb O O Sb O O Sr O O Sb O O Sb O O Sr O O Sb O O Sb O O Sr O O Sb O O Sb O O Sr O O Sb O O Sb O O Sr O O Sb O O Sb O O Sr O O Sb O O Sb O O Sr O O Sb O O Sb O O Sr O O Sb O O Sb O O Sr O O Sb O O Sb O O Sr O O Sb O O Sb O O Sr O O Sb O O Sb O O Sr O O Sb O O Sb O O Sr O O Sb O Sc S S Sc S S Sc S S Sc Sc S S Sc S S Sc S S Sc Sc S S Sc S S Sc S S Sc Sc S S Sc S S Sc S S Sc Sc S S Sc S S Sc S S Sc Sc S S Sc S S Sc S S Sc Sc S S Sc S S Sc S S Sc Sc S S Sc S S Sc S S Sc Sc S S Sc S S Sc S S Sc Sc S S Sc S S Sc S S Sc Sc S S Sc S S Sc S S Sc Sc S S Sc S S Sc S S Sc", "substrate_atoms": 144, "positions_from_the_learned_potential_A": [[-7.39, -0.89, 6.84], [-7.66, -2.71, 7.51], [-8.55, -4.19, 6.83], [-9.56, -9.66, 7.64], [-7.97, -6.31, 7.96], [-6.09, -3.41, 8.17], [-6.96, -8.7, 8.21], [-7.96, -10.44, 8.48], [-8.58, -1.74, 8.95], [-9.97, -7.18, 9.1], [-10.58, -9.11, 9.24], [-6.3, -0.2, 9.54], [-6.96, -5.78, 10.07], [-10.59, -2.44, 10.2], [-8.93, -9.81, 10.14], [-9.57, -4.8, 10.61], [-5.29, -6.5, 10.89], [-5.95, -8.37, 11.01], [-7.28, -3.31, 11.51], [-7.94, -5.18, 11.7], [-8.94, -6.9, 11.96], [-9.58, -1.81, 12.37], [-7.93, -9.16, 12.46], [-6.28, -5.91, 12.54], [-6.93, -0.84, 12.94], [-7.93, -2.54, 13.23], [-8.58, -4.42, 13.41], [-9.92, -9.95, 13.81], [-10.57, -1.23, 14.0], [-6.28, -2.93, 14.28], [-6.93, -8.46, 14.68], [-10.57, -5.21, 14.76], [-8.93, -1.96, 14.85], [-9.58, -7.49, 15.25], [-5.29, -9.19, 15.53], [-5.94, -0.47, 15.72], [-7.28, -6.0, 16.12], [-7.93, -7.88, 16.3], [-8.93, -9.58, 16.59], [-9.58, -4.51, 16.99], [-7.93, -1.26, 17.07], [-6.28, -8.61, 17.16], [-6.93, -3.54, 17.56], [-7.93, -5.24, 17.84], [-8.58, -7.12, 18.03], [-9.92, -2.05, 18.43], [-10.57, -3.92, 18.61], [-6.28, -5.63, 18.9], [-6.93, -0.56, 19.3], [-10.57, -7.91, 19.38], [-8.91, -4.62, 19.49], [-9.6, -10.16, 19.89], [-5.28, -1.29, 20.14], [-5.93, -3.16, 20.37], [-7.29, -8.68, 20.74], [-7.92, -10.56, 20.9], [-8.91, -1.67, 21.18], [-9.6, -7.3, 21.6], [-7.97, -3.88, 21.83], [-6.27, -0.69, 21.8], [-6.95, -6.22, 22.32], [-7.92, -7.95, 22.5], [-8.57, -9.85, 22.65], [-10.02, -4.83, 22.98], [-10.6, -6.69, 23.2], [-6.23, -8.5, 23.41], [-6.59, -3.56, 24.98], [-10.42, -10.58, 23.96], [-8.99, -7.41, 24.07], [-9.44, -2.49, 23.87], [-4.71, -3.54, 24.72], [-6.18, -6.35, 25.1], [-2.1, -0.89, 6.84], [-2.37, -2.71, 7.51], [-3.27, -4.19, 6.83], [-14.85, -9.66, 7.64], [-13.26, -6.31, 7.96], [-11.37, -3.41, 8.17], [-12.25, -8.7, 8.21], [-13.25, -10.44, 8.48], [-3.29, -1.74, 8.95], [-4.68, -7.18, 9.1], [-5.29, -9.11, 9.24], [-1.02, -0.2, 9.54], [-12.25, -5.78, 10.07], [-5.3, -2.44, 10.2], [-14.22, -9.81, 10.14], [-4.28, -4.8, 10.61], [-10.58, -6.5, 10.89], [-11.24, -8.37, 11.01], [-1.99, -3.31, 11.51], [-2.65, -5.18, 11.7], [-3.65, -6.9, 11.96], [-4.29, -1.81, 12.37], [-13.22, -9.16, 12.46], [-11.57, -5.91, 12.54], [-1.65, -0.84, 12.94], [-2.64, -2.54, 13.23], [-3.29, -4.42, 13.41], [-15.21, -9.95, 13.81], [-5.29, -1.23, 14.0], [-11.57, -2.93, 14.28], [-12.22, -8.46, 14.68], [-5.29, -5.21, 14.76], [-3.64, -1.96, 14.85], [-4.29, -7.49, 15.25], [-10.57, -9.19, 15.53], [-0.65, -0.47, 15.72], [-12.56, -6.0, 16.12], [-13.22, -7.88, 16.3], [-14.21, -9.58, 16.59], [-4.29, -4.51, 16.99], [-2.64, -1.26, 17.07], [-11.57, -8.61, 17.16], [-12.22, -3.54, 17.56], [-2.64, -5.24, 17.84], [-13.87, -7.12, 18.03], [-4.64, -2.05, 18.43], [-5.29, -3.92, 18.61], [-11.57, -5.63, 18.9], [-1.65, -0.56, 19.3], [-5.29, -7.91, 19.38], [-3.64, -4.65, 19.48], [-14.87, -10.18, 19.89], [-10.58, -1.29, 20.14], [-11.25, -3.16, 20.35], [-12.58, -8.71, 20.73], [-13.21, -10.58, 20.91], [-3.58, -1.69, 21.06], [-4.37, -7.19, 21.7], [-2.75, -3.92, 21.68], [-1.0, -0.72, 21.78], [-12.21, -6.3, 22.08], [-13.28, -7.92, 22.41], [-13.85, -9.82, 22.65], [-4.55, -4.88, 23.27], [-5.34, -6.7, 23.42], [-11.72, -8.32, 23.69], [-1.52, -2.95, 25.0], [-10.38, -0.19, 23.89], [-14.1, -7.33, 24.12], [-4.09, -2.23, 23.56], [-10.45, -3.87, 24.66], [-11.52, -5.85, 24.8], [-9.71, -6.81, 46.63], [-12.14, -6.81, 46.92], [-7.28, -6.8, 46.93], [-12.35, -5.04, 45.13], [-9.7, -4.99, 45.02], [-9.72, -8.63, 45.01], [-12.35, -8.57, 45.12], [-7.16, -6.82, 43.26], [-12.26, -6.79, 43.26], [-9.71, -6.81, 43.18], [-12.35, -5.04, 41.35], [-9.63, -8.55, 41.33], [-9.79, -5.06, 41.33], [-9.71, -3.27, 39.53], [-12.35, -6.8, 39.51], [-7.07, -6.81, 39.51], [-9.71, -6.8, 39.48], [-9.79, -5.02, 37.69], [-9.62, -8.59, 37.69], [-12.35, -5.04, 37.66], [-9.71, -3.27, 35.77], [-6.98, -6.82, 35.75], [-12.44, -6.78, 35.75], [-7.06, -5.04, 33.95], [-9.71, -8.57, 33.93], [-9.71, -5.04, 33.93], [-7.07, -8.57, 33.9], [-12.43, -6.82, 32.11], [-6.98, -6.79, 32.11], [-9.71, -3.27, 32.08], [-7.06, -5.1, 30.14], [-9.59, -5.04, 30.13], [-9.82, -8.58, 30.13], [-9.84, -6.9, 28.27], [-7.11, -6.83, 28.27], [-12.41, -6.73, 28.3], [-9.93, -10.34, 28.31], [-10.32, -8.62, 26.52], [-9.39, -4.91, 26.56], [-12.59, -7.38, 25.73], [-4.42, -3.27, 46.63], [-6.85, -3.28, 46.92], [-2.0, -3.27, 46.93], [-7.07, -1.51, 45.13], [-4.42, -1.46, 45.02], [-4.44, -5.09, 45.01], [-7.07, -5.04, 45.12], [-1.87, -3.28, 43.26], [-6.97, -3.26, 43.26], [-4.42, -3.27, 43.18], [-7.07, -1.5, 41.35], [-4.34, -5.02, 41.33], [-4.51, -1.52, 41.33], [-9.71, -10.34, 39.53], [-7.07, -3.27, 39.51], [-1.78, -3.27, 39.51], [-4.42, -3.27, 39.48], [-4.51, -1.48, 37.69], [-4.34, -5.06, 37.69], [-7.07, -1.5, 37.66], [-9.71, -10.34, 35.77], [-1.7, -3.29, 35.75], [-7.15, -3.25, 35.75], [-1.78, -1.5, 33.95], [-4.42, -5.04, 33.93], [-4.42, -1.5, 33.93], [-12.35, -5.04, 33.9], [-7.15, -3.29, 32.11], [-1.7, -3.25, 32.11], [-9.71, -10.34, 32.08], [-1.76, -1.43, 30.2], [-4.32, -1.48, 30.23], [-4.51, -5.13, 30.16], [-4.37, -3.28, 28.54], [-1.7, -3.37, 28.58], [-6.91, -3.31, 28.37], [-4.49, -6.94, 28.29], [-3.94, -4.94, 26.55], [-4.3, -1.6, 26.55], [-6.87, -5.08, 26.32], [-15.0, -10.34, 46.63], [-6.85, -10.35, 46.92], [-12.57, -10.33, 46.93], [-7.07, -8.58, 45.13], [-4.42, -8.52, 45.02], [-9.72, -1.56, 45.01], [-1.78, -1.51, 45.12], [-12.44, -10.35, 43.26], [-6.97, -10.33, 43.26], [-15.0, -10.34, 43.18], [-7.07, -8.57, 41.35], [-9.63, -1.49, 41.33], [-4.51, -8.59, 41.33], [-4.42, -6.81, 39.53], [-7.07, -10.34, 39.51], [-12.35, -10.34, 39.51], [-14.99, -10.34, 39.48], [-4.51, -8.55, 37.69], [-9.62, -1.52, 37.69], [-7.07, -8.57, 37.66], [-4.42, -6.81, 35.77], [-12.27, -10.36, 35.75], [-7.15, -10.32, 35.75], [-12.35, -8.57, 33.95], [-9.71, -1.5, 33.93], [-4.42, -8.57, 33.93], [-7.07, -1.5, 33.9], [-7.15, -10.36, 32.11], [-12.27, -10.32, 32.11], [-4.42, -6.81, 32.08], [-12.39, -8.59, 30.14], [-4.37, -8.55, 30.19], [-9.78, -1.46, 30.29], [-14.93, -10.33, 28.38], [-12.41, -10.5, 28.6], [-7.12, -10.4, 28.26], [-9.5, -3.15, 28.48], [-9.82, -1.5, 26.65], [-14.72, -8.66, 26.57], [-1.73, -1.84, 26.72]], "relaxed_positions_A": [[-7.39, -0.89, 6.84], [-7.66, -2.71, 7.51], [-8.55, -4.19, 6.83], [-9.56, -9.66, 7.64], [-7.97, -6.31, 7.96], [-6.09, -3.41, 8.17], [-6.96, -8.7, 8.21], [-7.96, -10.44, 8.48], [-8.58, -1.74, 8.95], [-9.97, -7.18, 9.1], [-10.58, -9.11, 9.24], [-6.3, -0.2, 9.54], [-6.96, -5.78, 10.07], [-10.59, -2.44, 10.2], [-8.93, -9.81, 10.14], [-9.57, -4.8, 10.61], [-5.29, -6.5, 10.89], [-5.95, -8.37, 11.01], [-7.28, -3.31, 11.51], [-7.94, -5.18, 11.7], [-8.94, -6.9, 11.96], [-9.58, -1.81, 12.37], [-7.93, -9.16, 12.46], [-6.28, -5.91, 12.54], [-6.93, -0.84, 12.94], [-7.93, -2.54, 13.23], [-8.58, -4.42, 13.41], [-9.92, -9.95, 13.81], [-10.57, -1.23, 14.0], [-6.28, -2.93, 14.28], [-6.93, -8.46, 14.68], [-10.57, -5.21, 14.76], [-8.93, -1.96, 14.85], [-9.58, -7.49, 15.25], [-5.29, -9.19, 15.53], [-5.94, -0.47, 15.72], [-7.28, -6.0, 16.12], [-7.93, -7.88, 16.3], [-8.93, -9.58, 16.59], [-9.58, -4.51, 16.99], [-7.93, -1.26, 17.07], [-6.28, -8.61, 17.16], [-6.93, -3.54, 17.56], [-7.93, -5.24, 17.84], [-8.58, -7.12, 18.03], [-9.92, -2.05, 18.43], [-10.57, -3.92, 18.61], [-6.28, -5.63, 18.9], [-6.93, -0.56, 19.3], [-10.57, -7.91, 19.38], [-8.92, -4.63, 19.48], [-9.6, -10.17, 19.88], [-5.28, -1.29, 20.14], [-5.93, -3.17, 20.36], [-7.3, -8.69, 20.72], [-7.93, -10.56, 20.9], [-8.92, -1.68, 21.17], [-9.6, -7.32, 21.57], [-7.94, -3.85, 21.91], [-6.29, -0.71, 21.79], [-6.94, -6.23, 22.28], [-7.92, -7.96, 22.48], [-8.57, -9.86, 22.64], [-10.02, -4.85, 22.95], [-10.6, -6.7, 23.17], [-6.23, -8.5, 23.39], [-6.6, -3.56, 24.9], [-10.44, -10.6, 23.98], [-8.99, -7.4, 24.04], [-9.47, -2.52, 23.84], [-4.72, -3.56, 24.69], [-6.17, -6.33, 25.05], [-2.1, -0.89, 6.84], [-2.37, -2.71, 7.51], [-3.27, -4.19, 6.83], [-14.85, -9.66, 7.64], [-13.26, -6.31, 7.96], [-11.37, -3.41, 8.17], [-12.25, -8.7, 8.21], [-13.25, -10.44, 8.48], [-3.29, -1.74, 8.95], [-4.68, -7.18, 9.1], [-5.29, -9.11, 9.24], [-1.02, -0.2, 9.54], [-12.25, -5.78, 10.07], [-5.3, -2.44, 10.2], [-14.22, -9.81, 10.14], [-4.28, -4.8, 10.61], [-10.58, -6.5, 10.89], [-11.24, -8.37, 11.01], [-1.99, -3.31, 11.51], [-2.65, -5.18, 11.7], [-3.65, -6.9, 11.96], [-4.29, -1.81, 12.37], [-13.22, -9.16, 12.46], [-11.57, -5.91, 12.54], [-1.65, -0.84, 12.94], [-2.64, -2.54, 13.23], [-3.29, -4.42, 13.41], [-15.21, -9.95, 13.81], [-5.29, -1.23, 14.0], [-11.57, -2.93, 14.28], [-12.22, -8.46, 14.68], [-5.29, -5.21, 14.76], [-3.64, -1.96, 14.85], [-4.29, -7.49, 15.25], [-10.57, -9.19, 15.53], [-0.65, -0.47, 15.72], [-12.56, -6.0, 16.12], [-13.22, -7.88, 16.3], [-14.21, -9.58, 16.59], [-4.29, -4.51, 16.99], [-2.64, -1.26, 17.07], [-11.57, -8.61, 17.16], [-12.22, -3.54, 17.56], [-2.64, -5.24, 17.84], [-13.87, -7.12, 18.03], [-4.64, -2.05, 18.43], [-5.29, -3.92, 18.61], [-11.57, -5.63, 18.9], [-1.65, -0.56, 19.3], [-5.29, -7.91, 19.38], [-3.64, -4.65, 19.47], [-14.87, -10.19, 19.87], [-10.58, -1.3, 20.14], [-11.25, -3.16, 20.34], [-12.59, -8.72, 20.71], [-13.22, -10.59, 20.9], [-3.58, -1.69, 21.06], [-4.36, -7.21, 21.67], [-2.74, -3.92, 21.7], [-1.0, -0.73, 21.77], [-12.2, -6.32, 22.04], [-13.27, -7.93, 22.39], [-13.84, -9.83, 22.64], [-4.56, -4.89, 23.23], [-5.33, -6.71, 23.39], [-11.7, -8.34, 23.63], [-1.54, -2.98, 24.98], [-10.38, -0.18, 23.91], [-14.09, -7.34, 24.09], [-4.1, -2.25, 23.53], [-10.48, -3.9, 24.62], [-11.53, -5.86, 24.75], [-9.72, -6.82, 46.62], [-12.14, -6.82, 46.92], [-7.29, -6.81, 46.92], [-12.36, -5.05, 45.13], [-9.71, -5.0, 45.01], [-9.73, -8.63, 45.01], [-12.36, -8.58, 45.12], [-7.17, -6.83, 43.25], [-12.27, -6.8, 43.25], [-9.72, -6.81, 43.17], [-12.36, -5.05, 41.34], [-9.64, -8.56, 41.32], [-9.8, -5.06, 41.32], [-9.72, -3.28, 39.52], [-12.36, -6.81, 39.5], [-7.07, -6.81, 39.5], [-9.71, -6.81, 39.47], [-9.8, -5.03, 37.68], [-9.63, -8.6, 37.68], [-12.36, -5.05, 37.66], [-9.72, -3.28, 35.76], [-6.99, -6.83, 35.74], [-12.44, -6.79, 35.74], [-7.07, -5.04, 33.95], [-9.71, -8.58, 33.92], [-9.72, -5.05, 33.92], [-7.07, -8.58, 33.9], [-12.44, -6.83, 32.1], [-6.99, -6.79, 32.1], [-9.71, -3.28, 32.08], [-7.06, -5.1, 30.15], [-9.6, -5.05, 30.1], [-9.83, -8.59, 30.1], [-9.83, -6.91, 28.25], [-7.12, -6.81, 28.24], [-12.42, -6.75, 28.26], [-9.95, -10.34, 28.27], [-10.3, -8.6, 26.46], [-9.41, -4.92, 26.53], [-12.6, -7.37, 25.73], [-4.43, -3.28, 46.62], [-6.86, -3.29, 46.92], [-2.0, -3.27, 46.92], [-7.08, -1.51, 45.13], [-4.42, -1.46, 45.01], [-4.44, -5.1, 45.01], [-7.07, -5.05, 45.12], [-1.88, -3.29, 43.25], [-6.98, -3.27, 43.25], [-4.43, -3.28, 43.17], [-7.07, -1.51, 41.34], [-4.35, -5.03, 41.32], [-4.51, -1.53, 41.32], [-9.72, -10.35, 39.52], [-7.07, -3.28, 39.5], [-1.79, -3.28, 39.5], [-4.43, -3.28, 39.47], [-4.52, -1.49, 37.68], [-4.35, -5.07, 37.68], [-7.07, -1.51, 37.66], [-9.72, -10.35, 35.76], [-1.7, -3.3, 35.74], [-7.16, -3.26, 35.74], [-1.78, -1.51, 33.95], [-4.43, -5.05, 33.92], [-4.43, -1.51, 33.92], [-12.36, -5.04, 33.9], [-7.16, -3.3, 32.1], [-1.7, -3.26, 32.1], [-9.71, -10.35, 32.08], [-1.76, -1.44, 30.2], [-4.33, -1.48, 30.19], [-4.51, -5.15, 30.13], [-4.37, -3.29, 28.53], [-1.69, -3.38, 28.56], [-6.9, -3.33, 28.33], [-4.51, -6.97, 28.28], [-3.92, -4.95, 26.52], [-4.31, -1.62, 26.52], [-6.88, -5.07, 26.27], [-15.0, -10.35, 46.62], [-6.86, -10.36, 46.92], [-12.58, -10.34, 46.92], [-7.08, -8.58, 45.13], [-4.42, -8.53, 45.01], [-9.73, -1.56, 45.01], [-1.79, -1.51, 45.12], [-12.45, -10.36, 43.25], [-6.98, -10.34, 43.25], [-15.0, -10.35, 43.17], [-7.07, -8.58, 41.34], [-9.64, -1.49, 41.32], [-4.51, -8.6, 41.32], [-4.43, -6.81, 39.52], [-7.07, -10.35, 39.5], [-12.36, -10.35, 39.5], [-15.0, -10.35, 39.47], [-4.52, -8.56, 37.68], [-9.63, -1.53, 37.68], [-7.07, -8.58, 37.66], [-4.43, -6.81, 35.76], [-12.28, -10.37, 35.74], [-7.16, -10.33, 35.74], [-12.36, -8.58, 33.95], [-9.71, -1.51, 33.92], [-4.43, -8.58, 33.92], [-7.07, -1.51, 33.9], [-7.16, -10.36, 32.1], [-12.28, -10.33, 32.1], [-4.43, -6.81, 32.08], [-12.39, -8.61, 30.16], [-4.39, -8.57, 30.17], [-9.78, -1.47, 30.26], [-14.93, -10.34, 28.35], [-12.42, -10.49, 28.58], [-7.12, -10.43, 28.22], [-9.49, -3.16, 28.46], [-9.82, -1.51, 26.63], [-14.76, -8.67, 26.51], [-1.74, -1.86, 26.71]], "largest_force_eV_per_A": 0.023}, "notes_on_the_results": {"known_limit": "The crystals have begun to react or mix, which the values include, where atoms have lost at least half of their shortest bonds to their own crystal and are bonded to the other: 1 O of SrSb₂O₆ (from Sb to Sc). Our DFT code often warns that a k-mesh, which is shifted off Γ, lacks the crystal's symmetry. For 107 bulk crystals with that warning, the HSE06 gaps were within 0.1 eV of VASP's. Its effect on the slabs is untested.", "warnings": ["The joined cell has rearranged, moving an atom of Sc in Sc₂S₃ by 1.4 Å, and another search could end elsewhere."]}, "run_times": ["structure search with the learned potential PET-MAD and D3 (264 atoms): 763 s on 16 vCPUs (AMD EPYC).", "r²SCAN+rVV10 potentials and edges of a bulk crystal in our DFT code, 2 runs (9 to 20 atoms): 5 to 6 s each on 16 vCPUs (AMD EPYC).", "HSE06 band edges of a bulk crystal in our DFT code (9 atoms): 9 s on 16 vCPUs (AMD EPYC).", "HSE06 band edges of a bulk crystal in our DFT code (20 atoms): 10 s on 60 vCPUs (AMD EPYC).", "r²SCAN+rVV10 relaxation of a slab in our DFT code, 3 runs (120 to 264 atoms): 68 to 1,048 s each on 16 vCPUs (AMD EPYC, Intel Xeon).", "r²SCAN+rVV10 single point of a slab in our DFT code, 3 runs (120 to 264 atoms): 55 to 259 s each on 16 vCPUs (AMD EPYC)."]}